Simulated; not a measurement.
{"series": "Adsorption of chlorinating gases on Ir(111), with a quarter layer of O in fcc hollows (2×2)", "what_changes": "the gas", "about": "These values are gathered from the members' own records, and the series may have further members that aren't given here. A pair of members is compared in the methods that have both. The methods disagree on it if two put it in opposite orders, each by more than any stated margin, and it's otherwise too close to tell if one is within that margin. Signs are counted likewise. A percentage is null where the mean size is within the margin. Agreement between methods doesn't show that they're right.", "quantities": [{"quantity": "adsorption energy, in eV", "methods_and_checks": ["Plane-wave PAW DFT, with one adsorbate in a periodic slab's cell. A learned potential proposed the poses, r²SCAN+rVV10 relaxed the best, and the other functionals took its lowest structure, which they relaxed again on metals and left as it was elsewhere, so another form may be lower in them. Each value is for the lowest structure found in which the adsorbate stays whole, counted from the clean slab and the free adsorbate, and is negative for binding. A member that reacted in every start, or in effect in its lowest structure, is missing. Reactions weren't searched for and no barrier was calculated, so a member with no remark on a lower product may be only metastable too. Members can also differ in their cell, as each one's coverage shows, and unlike surfaces in their slab's thickness and in how fully they're ended."], "members": [{"member": "HCl", "note": "1.0 per nm²; Cl bonded to the surface's Ir at 2.54 Å, hydrogen-bonded; the search also met a lower product of a reaction, at -1.39 eV in r²SCAN+rVV10; its class is unchecked against measurements", "r²SCAN+rVV10": -0.63, "rev-vdW-DF2": -0.5, "vdW-DF2": -0.3, "RPBE": -0.06}, {"member": "Cl2", "note": "1.0 per nm²; Cl bonded to the surface's Ir at 2.29 Å; the search also met a lower product of a reaction, at -3.27 eV in r²SCAN+rVV10; its class is unchecked against measurements", "r²SCAN+rVV10": -1.1, "rev-vdW-DF2": -0.99, "RPBE": -0.36}, {"member": "BCl3", "note": "1.0 per nm²; B bonded to the surface's O at 1.33 Å, with 1 B–Cl bond much stretched, with 2 Ir–O bonds of the slab opened; its class is unchecked against measurements; its own record has a doubt", "r²SCAN+rVV10": -2.2, "rev-vdW-DF2": -1.93}, {"member": "SOCl2", "note": "1.0 per nm²; S bonded to the surface's Ir at 2.18 Å; the search also met a lower product of a reaction, at -3.13 eV in r²SCAN+rVV10; its class is unchecked against measurements", "r²SCAN+rVV10": -1.41, "rev-vdW-DF2": -1.05, "vdW-DF2": -0.6}], "agreement": {"margin": 0.05, "all methods": {"on_each_member's_sign": {"agree": 4, "disagree": 0}, "on_each_pair's_order": {"agree": 6, "disagree": 0}}, "rev-vdW-DF2 against r²SCAN+rVV10": {"on_each_member's_sign": {"agree": 4, "disagree": 0}, "on_each_pair's_order": {"agree": 6, "disagree": 0}, "mean_difference": 0.218, "mean_absolute_difference_as_percent_of_the_mean_size": 16.3, "mean_absolute_difference_in_changes_between_members_as_percent_of_their_mean_size": 17.7}, "vdW-DF2 against r²SCAN+rVV10": {"on_each_member's_sign": {"agree": 2, "disagree": 0}, "on_each_pair's_order": {"agree": 1, "disagree": 0}, "mean_difference": 0.57, "mean_absolute_difference_as_percent_of_the_mean_size": 55.9, "mean_absolute_difference_in_changes_between_members_as_percent_of_their_mean_size": 61.5}, "RPBE against r²SCAN+rVV10": {"on_each_member's_sign": {"agree": 2, "disagree": 0}, "on_each_pair's_order": {"agree": 1, "disagree": 0}, "mean_difference": 0.655, "mean_absolute_difference_as_percent_of_the_mean_size": 75.7, "mean_absolute_difference_in_changes_between_members_as_percent_of_their_mean_size": 36.2}}}]}